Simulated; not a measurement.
{"film": "amorphous Ga–Zn oxide (Ga:Zn = 2:1)", "defect": "an oxygen vacancy", "series": "Oxygen vacancies in amorphous Ga–Zn oxide (Ga:Zn = 2:1), from site to site", "method": "Plane-wave PAW DFT in our DFT code, at the one k-point (¼, ¼, ¼) and at the film's own fixed lattice. r²SCAN found the structures, with the middle of a smooth cutoff at 330 eV in the searches and then at 540 eV. HSE06, DD-PBE0 and HISS are single points at those structures, at 510 eV. DD-PBE0 has 1/ε∞ = 0.313 of exact exchange, by the film's calculated ε∞, and HISS is a double range-separated hybrid. An even number of electrons was relaxed without spin, and then tested for a lower magnetic state in r²SCAN, but in the hybrids only at saddles with a narrow gap. \"HSE06, relaxed\" is no single point, but has each structure converged again in HSE06. At each charge DFT relaxed starting structures about the site, and for a full shell that stayed there a learned potential proposed more. The lowest form at the site was taken, which needn't be the lowest in the cell. Where hops were searched, it then settled, step by step, into any lower minimum that it reaches with its electrons kept, either over less than 0.2 eV or, if that minimum is no hop away, by a way no higher than its lowest hop. Values are for the settled form unless they say otherwise. A vacancy lies at that O site of the perfect film which is left over when all O are matched to those by the least movement, so it can move while trapped electrons stay on some of the same metals. An ionised one often settles at another site, and its main level then includes that move. Annealing, which wasn't done, would let an ionised one find lower sites and the glass close up further about it, and so raise its levels. A hop moves an O or H by over 1.5 Å to another site, or changes what an H is bonded to. It keeps any trapped electrons at every minimum and saddle on its way, and in r²SCAN has a barrier back of at least 0.15 eV. Its barrier is r²SCAN's highest saddle over the start, with no zero-point energy or correction for images. Where it has several, those within 0.1 eV of that one were tested too, and some lower ones, as where its prefactor is large. Its rate adds the waiting time over any of them that lengthens the wait by a quarter or more in some method. An untested one may still be the slowest. A rate is along that one way, and counts no time in any minimum but the start. A hop's end may fall further. A single hop may be undone, so these aren't the activation energies of diffusion. Climbing-image nudged elastic bands (NEBs) ran towards the likeliest neighbouring minima. A saddle was sought at each hump, and any that converged was relaxed down both sides, until saddles, or NEBs with no hump, joined the two ends, or a few rounds had run. The lowest hops found are given, with each sort of end in turn. Rates are from harmonic transition-state theory with quantum modes and no thermal expansion, times Skodje and Truhlar's tunnelling factor for a parabolic barrier. A prefactor is one saddle's rate divided by exp(−barrier/kT), so it includes the zero-point energy, which the barrier leaves out. Every method's rate has r²SCAN's prefactor, in which any other mode within 15 cm⁻¹ of zero counts as 15. The modes are the whole cell's, at the lower cutoff. Structures and charges are r²SCAN's. In, Ga and Zn count as bonded to O within 2.65, 2.35 and 2.5 Å, and to H within 2.45, 2.2 and 2.25. A bond to O is broken or made if it passes that by 0.15 Å on both sides. Coordinates are in Å from the O, the vacant site, the H or the middle of two H.", "film's_making": "The film is modelled by 8 cubic, periodic and stoichiometric cells of 168 atoms, with no surface and no hydrogen of their own. A learned potential cooled each from a melt, at 10 K/ps from 1,900 to 700 K, at no pressure. r²SCAN relaxed the cells to zero pressure, though a cube keeps a shear stress of about 1 GPa, and aged them: it put a vacancy (neutral, and +2) or a proton at each O, or a hydride beside each metal atom, relaxed, undid that and relaxed again, and kept any form that was over 0.04 eV lower with no O–O or metal–metal bond. A wider search can still find lower ones. A sputtered or ALD film isn't made so, and its structure may differ.", "known_errors": "At 34 sites r²SCAN's search was repeated with twice the effort and another seed. Of their 50 lowest barriers, 37 stayed within 0.05 eV. The rest moved by a median of 24%, and three several-fold, mostly as the defect began in another form. At the full cutoff and with opposite finite differences, 12 hops' r²SCAN prefactors moved by 0.08 of a decade (root mean square; 20%), but the harmonic approximation itself wasn't tested. Converged again in cells eight times as large, in r²SCAN at the lower cutoff, 61 barriers moved by 0.10 eV (root mean square; 12% of their mean), and most where the defect rearranges the film widely. Nine more had saddles whose filled level lay over r²SCAN's conduction edge or within 0.3 eV of it, and at least four of those ionised. Even with their electrons kept at the defect, the nine fell by 25% on average (17% in HSE06 at those structures), and two by over 75%. At the same structures, 31 r²SCAN barriers differed in VASP by 0.05 eV (root mean square; 6%). Against the RPA at the same structures, 36 barriers of defects with H were on average 12% lower in r²SCAN, and 7 to 8% in HSE06 and DD-PBE0, while HISS's scattered by 12%. For 24 of bare vacancies, the root mean square difference was 5% in HSE06 and DD-PBE0, 10% in r²SCAN and 14% in HISS. ", "lab_check": "We found no measured barrier or rate that is known to be this defect's, so these values are unchecked. Models of films' anneals and transistors' drift that were built on like calculations have missed their tests against measurements.", "cell": {"atoms": "Ga48 Zn24 O96", "side_Å": 12.69, "film's_density_g/cm³": 5.08}, "site": "cell 3, site 167 (Ga3), an O that was chosen at random, apart from its cell's others", "charges": [{"charge": "+2", "start": {"vacant_O_site_in_the_perfect_film": {"its_metals_(and_how_many_O_each_has)": "Ga at 1.84 Å (4 O), Ga at 1.86 Å (4 O), Ga at 1.89 Å (5 O)", "Bader_charge_e": -1.33, "electron's_potential_energy_over_the_mean_at_O_eV": -0.31}}, "search": "12 relaxations at neighbouring places, 28 NEBs and 32 saddles", "hops": [{"hop": "the vacancy moves", "saddles_on_the_way": 3, "at_the_highest": "a rearrangement on the way", "film's_change": {"furthest_move": "O by 1.51 Å", "move_over_0.5_Å": "8 O, 3 Zn and 3 Ga", "bonds_broken": "2 Ga–O and 5 Zn–O", "bonds_made": "3 Ga–O and 2 Zn–O"}, "saddle": {"its_unstable_mode_moves_most": "O", "moving_O's_metals": "Ga at 1.83 Å (4 O), Ga at 1.84 Å (4 O)", "atoms_within_3.5_Å_of_the_moving_O_xyz": "O 0.00 0.00 0.00; Ga 0.09 -1.54 0.99; Ga -1.41 0.74 -0.93; Ga 0.66 -1.60 -1.90; Ga 0.84 2.42 0.84; O 0.44 -2.80 -0.45; O -0.54 1.97 -2.03; O 1.72 -1.91 1.71; O 2.34 2.01 -0.02; O 2.50 -1.25 -1.37; O -2.71 1.55 0.01; O -2.16 -0.18 -2.35; O -1.22 -2.07 2.15; Zn 3.23 0.15 -0.26; O 0.66 -0.38 -3.32; O -0.66 3.31 0.44", "imaginary_wavenumber_cm⁻¹": 161}, "end": {"metals_about_the_emptied_site": "Ga2Zn"}, "end_over_the_start_eV": {"r²SCAN": -0.02, "HSE06": 0.09, "DD-PBE0": 0.07, "HISS": 0.06, "HSE06, relaxed": 0.09}, "barrier_eV": {"r²SCAN": 0.47, "HSE06": 0.6, "DD-PBE0": 0.62, "HISS": 0.67, "HSE06, relaxed": 0.6}, "barrier's_range_across_methods": {"eV": 0.19, "percent_of_their_mean": 32}, "repeats": [{"method": "r²SCAN in VASP 6.6.1, with its usual PAW potentials (In_d, Ga_d, Zn, O and H), at 600 eV and at the same k-point and structures. Where a filled level lies within 0.5 eV of the conduction edge, the lower of a singlet and a triplet is taken. A charged cell's PBEsol start warns of BRMIX, as it begins from neutral atoms.", "barrier_eV": 0.45}], "zero-point_change_eV": -0.02, "rates": {"100 °C": {"prefactor_THz": 4.3, "log10_of_the_rate_per_second": {"r²SCAN": 6.2, "HSE06": 4.5, "DD-PBE0": 4.2, "HISS": 3.6, "HSE06, relaxed": 4.5}, "range_in_decades": 2.6}, "250 °C": {"prefactor_THz": 4.0, "log10_of_the_rate_per_second": {"r²SCAN": 8.0, "HSE06": 6.8, "DD-PBE0": 6.6, "HISS": 6.2, "HSE06, relaxed": 6.8}, "range_in_decades": 1.8}, "400 °C": {"prefactor_THz": 3.9, "log10_of_the_rate_per_second": {"r²SCAN": 9.0, "HSE06": 8.1, "DD-PBE0": 7.9, "HISS": 7.6, "HSE06, relaxed": 8.1}, "range_in_decades": 1.4}}}, {"hop": "the vacancy moves", "saddles_on_the_way": 2, "film's_change": {"furthest_move": "O by 2.13 Å", "move_over_0.5_Å": "8 O, 2 Zn and 2 Ga", "bonds_broken": "3 Ga–O and 3 Zn–O", "bonds_made": "3 Ga–O and 3 Zn–O"}, "saddle": {"its_unstable_mode_moves_most": "O", "moving_O's_metals": "Ga at 1.79 Å (4 O), Ga at 1.81 Å (4 O)", "atoms_within_3.5_Å_of_the_moving_O_xyz": "O 0.00 0.00 0.00; Ga 0.94 0.36 -1.48; Ga 0.44 0.52 1.67; O 0.01 -0.89 -2.56; O 0.23 2.37 1.41; Ga -1.02 2.58 -0.06; Zn -1.09 -2.11 -1.65; O 2.75 0.58 -0.77; O 2.17 -0.16 2.00; O -0.68 -0.22 2.89; O -1.75 1.83 -1.61; Ga 2.54 -1.95 1.11; O 1.00 1.59 -2.85", "imaginary_wavenumber_cm⁻¹": 123}, "end": {"metals_about_the_emptied_site": "Ga2Zn"}, "end_over_the_start_eV": {"r²SCAN": -0.36, "HSE06": -0.27, "DD-PBE0": -0.26, "HISS": -0.26, "HSE06, relaxed": -0.27}, "barrier_eV": {"r²SCAN": 0.71, "HSE06": 0.81, "DD-PBE0": 0.87, "HISS": 0.94, "HSE06, relaxed": 0.81}, "barrier's_range_across_methods": {"eV": 0.23, "percent_of_their_mean": 28}, "zero-point_change_eV": -0.04, "rates": {"100 °C": {"prefactor_THz": 13.0, "log10_of_the_rate_per_second": {"r²SCAN": 3.5, "HSE06": 2.1, "DD-PBE0": 1.3, "HISS": 0.4, "HSE06, relaxed": 2.2}, "range_in_decades": 3.1}, "250 °C": {"prefactor_THz": 11.0, "log10_of_the_rate_per_second": {"r²SCAN": 6.2, "HSE06": 5.2, "DD-PBE0": 4.6, "HISS": 4.0, "HSE06, relaxed": 5.2}, "range_in_decades": 2.2}, "400 °C": {"prefactor_THz": 9.9, "log10_of_the_rate_per_second": {"r²SCAN": 7.7, "HSE06": 6.9, "DD-PBE0": 6.5, "HISS": 6.0, "HSE06, relaxed": 6.9}, "range_in_decades": 1.7}}}, {"hop": "the vacancy moves", "saddles_on_the_way": 1, "film's_change": {"furthest_move": "O by 2.06 Å", "move_over_0.5_Å": "4 O, 2 Zn and 2 Ga", "bonds_broken": "2 Ga–O and 4 Zn–O", "bonds_made": "3 Ga–O and 2 Zn–O"}, "saddle": {"its_unstable_mode_moves_most": "O", "moving_O's_metals": "Ga at 1.81 Å (4 O), Ga at 1.81 Å (4 O)", "atoms_within_3.5_Å_of_the_moving_O_xyz": "O 0.00 0.00 0.00; Ga 0.38 0.56 1.68; Ga 1.00 0.14 -1.51; Ga -1.02 2.58 -0.15; O 0.17 2.40 1.41; O 2.11 -0.12 1.99; O 0.56 -1.32 -2.55; O 2.79 0.53 -0.83; O -1.77 1.80 -1.64; O -0.75 -0.20 3.00; Zn -1.10 -2.11 -2.06; Ga 2.49 -1.90 0.94; O 0.90 1.42 -2.85", "imaginary_wavenumber_cm⁻¹": 117}, "end": {"metals_about_the_emptied_site": "Ga2Zn"}, "end_over_the_start_eV": {"r²SCAN": -2.0, "HSE06": -2.07, "DD-PBE0": -2.17, "HISS": -2.34, "HSE06, relaxed": -2.06}, "barrier_eV": {"r²SCAN": 0.77, "HSE06": 0.87, "DD-PBE0": 0.95, "HISS": 1.05, "HSE06, relaxed": 0.87}, "barrier's_range_across_methods": {"eV": 0.27, "percent_of_their_mean": 30}, "zero-point_change_eV": -0.04, "rates": {"100 °C": {"prefactor_THz": 12.0, "log10_of_the_rate_per_second": {"r²SCAN": 2.7, "HSE06": 1.3, "DD-PBE0": 0.2, "HISS": -1.0, "HSE06, relaxed": 1.4}, "range_in_decades": 3.7}, "250 °C": {"prefactor_THz": 10.0, "log10_of_the_rate_per_second": {"r²SCAN": 5.6, "HSE06": 4.6, "DD-PBE0": 3.8, "HISS": 2.9, "HSE06, relaxed": 4.6}, "range_in_decades": 2.6}, "400 °C": {"prefactor_THz": 9.3, "log10_of_the_rate_per_second": {"r²SCAN": 7.2, "HSE06": 6.5, "DD-PBE0": 5.8, "HISS": 5.1, "HSE06, relaxed": 6.5}, "range_in_decades": 2.0}}}]}, {"charge": "0", "start": {"vacant_O_site_in_the_perfect_film": {"its_metals_(and_how_many_O_each_has)": "Ga at 1.84 Å (4 O), Ga at 1.86 Å (4 O), Ga at 1.89 Å (5 O)", "Bader_charge_e": -1.33, "electron's_potential_energy_over_the_mean_at_O_eV": -0.31}, "trapped_electrons": {"in_a_bond_whose_level_is_mixed_with_r²SCAN's_highest_valence_state,_or_lies_under_it": "Ga with 3 O (and gains 0.49 e), Ga with 3 O (and gains 0.68 e)", "closest_of_those_metals": "Ga–Ga at 2.63 Å, against 3.24 in the perfect film"}}, "search": "13 relaxations at neighbouring places, 16 NEBs and 17 saddles", "ionising": "It can give electrons to the conduction band. In r²SCAN the lowest such way found has its top 1.17 eV over the start. That is only an upper bound, and has no rate, since the band lies well over its true edge at this k-point. That way is lower than any hop that was found at this charge, so in r²SCAN it would probably ionise first.", "hops": [{"hop": "the vacancy moves", "saddles_on_the_way": 1, "film's_change": {"furthest_move": "O by 1.77 Å", "move_over_0.5_Å": "3 O and 2 Ga", "bonds_broken": "1 Ga–O and 2 Zn–O", "bonds_made": "2 Ga–O and 2 Zn–O"}, "saddle": {"its_unstable_mode_moves_most": "O", "moving_O's_metals": "Ga at 1.82 Å (3 O), Zn at 1.89 Å (3 O), Ga at 2.26 Å (4 O)", "atoms_within_3.5_Å_of_the_moving_O_xyz": "O 0.00 0.00 0.00; Ga 1.76 0.48 -0.01; Zn -1.52 -0.73 0.86; Ga 0.07 1.60 -1.60; O 1.68 2.06 1.01; O -2.60 0.49 -1.10; O -2.28 0.91 1.65; O -1.06 2.76 -0.68; O 2.82 -0.61 1.05; Ga -2.49 1.90 0.07; Zn 1.67 -2.33 1.47; O -2.52 -2.08 0.06; Zn 0.38 2.00 2.57; Ga 2.13 -0.25 -2.63; O 2.13 -2.00 -1.85", "imaginary_wavenumber_cm⁻¹": 124}, "end": {"trapped_electrons": {"of_the_highest_filled_level": "Ga with 3 O has 19% (and gains 0.68 e), Ga with 3 O has 16% (and gains 0.62 e)", "closest_of_those_metals": "Ga–Ga at 2.43 Å, against 3.27 in the perfect film"}, "metals_about_the_emptied_site": "GaZn2"}, "end_over_the_start_eV": {"r²SCAN": 1.48, "HSE06": 1.45, "DD-PBE0": 1.48, "HISS": 1.56, "HSE06, relaxed": 1.46}, "barrier_eV": {"r²SCAN": 1.77, "HSE06": 1.77, "DD-PBE0": 1.8, "HISS": 1.89, "HSE06, relaxed": 1.78}, "barrier's_range_across_methods": {"eV": 0.12, "percent_of_their_mean": 7}, "repeats": [{"method": "r²SCAN in VASP 6.6.1, with its usual PAW potentials (In_d, Ga_d, Zn, O and H), at 600 eV and at the same k-point and structures. Where a filled level lies within 0.5 eV of the conduction edge, the lower of a singlet and a triplet is taken. A charged cell's PBEsol start warns of BRMIX, as it begins from neutral atoms.", "barrier_eV": 1.83}], "zero-point_change_eV": -0.01, "rates": {"100 °C": {"prefactor_THz": 2.8, "log10_of_the_rate_per_second": {"r²SCAN": -11.5, "HSE06": -11.5, "DD-PBE0": -11.9, "HISS": -13.0, "HSE06, relaxed": -11.5}, "range_in_decades": 1.6}, "250 °C": {"prefactor_THz": 2.9, "log10_of_the_rate_per_second": {"r²SCAN": -4.6, "HSE06": -4.6, "DD-PBE0": -4.9, "HISS": -5.7, "HSE06, relaxed": -4.6}, "range_in_decades": 1.1}, "400 °C": {"prefactor_THz": 3.0, "log10_of_the_rate_per_second": {"r²SCAN": -0.8, "HSE06": -0.8, "DD-PBE0": -1.0, "HISS": -1.6, "HSE06, relaxed": -0.8}, "range_in_decades": 0.9}}}]}], "note_on_the_runs": "A run of rough relaxations has up to four, with the time of all and the steps of the longest.", "run_times": ["rough r²SCAN relaxations of a search, in our DFT code, 7 runs (167 atoms): 135 to 1,022 s each on 4 vCPUs (AMD EPYC, Intel Xeon).", "rough r²SCAN bands, with their saddles and descents, in our DFT code, 39 runs (167 atoms): 275 to 4,039 s each on 4 vCPUs (AMD EPYC, Intel Xeon).", "rough r²SCAN bands, with their saddles and descents, in our DFT code, 5 runs (167 atoms): 636 to 1,307 s each on 8 vCPUs (AMD EPYC, Intel Xeon).", "r²SCAN saddle search and single point, in our DFT code, 5 runs (167 atoms): 283 to 1,270 s each on 8 vCPUs (AMD EPYC, Intel Xeon).", "single points in HSE06, DD-PBE0, HISS, with the search for lower states, in our DFT code, 8 runs (167 atoms): 38 to 65 s each on one H100.", "HSE06 saddle search and single point, in our DFT code, 4 runs (167 atoms): 30 to 38 s each on one H100.", "r²SCAN relaxation and single point, in our DFT code, 4 runs (167 atoms): 165 to 387 s each on 8 vCPUs (AMD EPYC, Intel Xeon).", "HSE06 relaxation and single point, in our DFT code, 4 runs (167 atoms): 20 to 27 s each on one H100.", "the whole cell's rough r²SCAN force constants, by finite differences, in our DFT code, 6 runs (167 atoms): 171 to 209 s each on one H100."]}